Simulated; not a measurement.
{"property": "nucleation of a metal on a surface: a small cluster, flat against heaped", "metal": "Ti", "atoms": 5, "substrate": "monolayer h-BN", "series": ["Ti clusters on monolayer h-BN, by the number of atoms", "Clusters of 5 atoms on monolayer h-BN, by the metal", "Clusters of 5 Ti atoms, by the substrate"], "slab": "It's one free-standing layer. Its cell has 50 atoms.", "method": "Plane-wave PAW DFT, with a dipole correction, a 2×2 k-mesh and 0.03 eV of Gaussian smearing, from which the energies are extrapolated to none. r²SCAN+rVV10 (cutoff 510 eV) chose the structures. PBEsol (510 eV) and rev-vdW-DF2 (510 eV) relaxed those again wherever they give a value, with no wider search. Each of these has its own lattice constant. In the DFT code each final energy had a search for lower electronic states with collinear spins, which doesn't try every magnetic order. There is no spin–orbit, zero-point or thermal term, and no vibrations were calculated. The free atom is in each method's lowest state, which needn't be the real atom's.", "search": "The learned potentials PET-MAD-S v1.6.0 and PET-OMat-S v1.0.0 (with D3) and a third one relaxed 470 random, grown and altered starts, and any that split or came within 4.3 Å of its periodic image was dropped. r²SCAN+rVV10 at 450 eV on a 1×1 k-mesh shifted off Γ began to relax 18 of their low structures, and went on with 5, of which 3 had the full settings. A potential also chose some of the relaxations' steps, but every structure here ends on DFT's own forces (at most 0.06 eV/Å, or 0.08 in the other relaxed methods).", "definitions": "A cluster is heaped if an atom sits on top of others, or stands over 1.2 Å above one and clearly further from the slab, so an upright one counts. Any other is called flat, and can be tilted, puckered or even three-dimensional. Either may be a saddle. One under which a bond of the slab has parted counts apart, as reacted. Reactions, alloying and defects weren't searched for. But for their difference, the energies are of the lower of flat and heaped, and a positive binding is a gain.", "known_errors": "This method missed our own marks against measurements. In r²SCAN+rVV10, dimers' binding on metals had a median error of 47% (0.09 eV; always guessing the measured median gives 34%), too strong in 6 of 14, with the right sign in 10 of 11 changes over 0.1 eV. Lone atoms' binding, nearly all on metals, had a median error of 26% (0.53 eV; always guessing the measured median gives 15%), too strong in 21 of 26, with the right sign in 48 of 62 changes over 0.1 eV. Whether the flat cluster of six is the lower gave the observed wetting in 50 of 59 pairs, and wrongly said 'wets' in 9 and 'does not wet' in 0, while guessing that metals alone are wetted gets 50. No nitride, silica or passivated face was among these. A search of twice the effort from another seed, on 25 random pairs of this sort, ended over 0.1 eV lower for 8 of 129 structures and as much higher for 1 (by at most 1.2 eV, or 11% of that one's binding against free atoms). It found 6 forms that the first hadn't, and missed 3. With a denser mesh (and a metal one layer thicker) or a wider sheet, the binding per atom of 12 clusters of four against free atoms moved by at most 0.09 eV (2%). Heaped less flat moved by at most 0.11 eV (10% of its mean size), but for one case whose new search missed the lowest heap, by 2.0 eV.", "energies_eV": {"heaped less flat, for the whole cluster (positive if flat is lower)": {"r²SCAN+rVV10": -0.45, "PBEsol": 0.1, "rev-vdW-DF2": 0.0}, "binding per atom, against lone adatoms": {"r²SCAN+rVV10": 1.75, "PBEsol": 2.46, "rev-vdW-DF2": 2.27}, "binding of the last atom, against a lone adatom": {"r²SCAN+rVV10": 2.5, "PBEsol": 3.17, "rev-vdW-DF2": 2.9}, "energy per atom over the bulk metal": {"r²SCAN+rVV10": 2.3, "PBEsol": 2.24, "rev-vdW-DF2": 2.19}, "binding per atom, against free atoms": {"r²SCAN+rVV10": 2.58, "PBEsol": 3.59, "rev-vdW-DF2": 3.19}, "binding against two clusters, of 3 and 2 atoms": {"r²SCAN+rVV10": 3.47, "PBEsol": 3.55, "rev-vdW-DF2": 3.16}}, "agreement_on_the_sign": {"heaped less flat, for the whole cluster (positive if flat is lower)": "the methods disagree", "binding per atom, against lone adatoms": "all 3 methods agree"}, "structures_in_r²SCAN+rVV10": {"surface_cell_ang": [[12.5, 0.0], [6.25, 10.82]], "flat": {"shape": "planar", "raised_atoms": 0, "distances_between_neighbours_ang": [2.34, 2.4, 2.5, 2.55, 2.61, 2.65, 2.67], "each_atom's_nearest_in_the_slab_ang": ["N 2.19, B 2.46, B 2.48", "N 2.17, B 2.41, B 2.45", "N 2.19, B 2.39", "N 2.14, B 2.39, B 2.46", "N 2.16, B 2.40, B 2.43"], "heights_over_the_clean_slab's_highest_atom_but_H_ang": [2.41, 2.45, 2.37, 2.3, 2.44], "largest_move_of_a_slab_atom_but_H_ang": 0.54, "bader_charge_e": 2.08, "atoms'_Hirshfeld_moments_muB": [-0.5, -0.1, 0.8, -0.1, -0.1], "moment_of_the_cell_muB": 0.0, "highest_filled_and_lowest_empty_level_on_the_mesh_from_the_vacuum_eV": [-3.51, -2.77], "binding_within_the_cluster_lifted_off_and_frozen_eV": 8.08, "binding_of_that_frozen_cluster_to_the_slab_eV": 4.36, "distance_to_its_periodic_image_ang": 7.3, "atoms_from_its_middle_ang": ["Ti -0.06 -0.97 0.02", "Ti -1.33 1.24 0.06", "Ti 2.60 -0.71 -0.02", "Ti -2.55 -0.82 -0.10", "Ti 1.33 1.25 0.04"], "nearest_slab_atoms_ang": ["N -2.53 -0.83 -2.24", "N 1.26 1.39 -2.11", "N -1.26 1.39 -2.11", "N 0.00 -0.85 -2.17", "N 2.52 -0.83 -2.20", "B -2.53 0.64 -1.99", "B 2.52 0.65 -1.99", "B 0.00 0.63 -1.86", "B -1.27 -1.57 -2.05", "B 1.25 -1.56 -2.25", "B -3.77 -1.55 -2.42", "B 3.76 -1.55 -2.40", "B 1.25 2.81 -2.37", "B -1.26 2.80 -2.36", "N 3.77 1.36 -2.33", "N -3.78 1.36 -2.28", "N 5.00 -0.82 -2.38", "N -1.26 -3.01 -2.37", "N -5.01 -0.82 -2.40"]}, "heaped": {"shape": "three-dimensional", "raised_atoms": 1, "distances_between_neighbours_ang": [2.47, 2.47, 2.49, 2.5, 2.55, 2.56, 2.67, 2.9, 2.93], "each_atom's_nearest_in_the_slab_ang": ["N 2.31, B 2.46", "N 2.17, B 2.40, B 2.47", "B 4.11", "N 2.17, B 2.40, B 2.44", "N 2.19, B 2.49, B 2.51"], "heights_over_the_clean_slab's_highest_atom_but_H_ang": [2.65, 2.41, 4.59, 2.42, 2.46], "largest_move_of_a_slab_atom_but_H_ang": 0.57, "bader_charge_e": 1.64, "atoms'_Hirshfeld_moments_muB": [1.8, 0.2, 1.7, 0.6, -0.2], "moment_of_the_cell_muB": 4.0, "highest_filled_and_lowest_empty_level_on_the_mesh_from_the_vacuum_eV": [-3.3, -2.68], "binding_within_the_cluster_lifted_off_and_frozen_eV": 9.91, "binding_of_that_frozen_cluster_to_the_slab_eV": 2.97, "distance_to_its_periodic_image_ang": 9.1, "atoms_from_its_middle_ang": ["Ti 1.82 1.06 -0.25", "Ti 0.68 -1.14 -0.50", "Ti -0.07 -0.06 1.68", "Ti -0.66 1.17 -0.49", "Ti -1.78 -1.03 -0.45"], "nearest_slab_atoms_ang": ["N 0.70 -1.07 -2.67", "N -0.58 1.15 -2.66", "N -1.86 -1.07 -2.63", "N 1.97 1.14 -2.56", "B 0.67 0.40 -2.33", "B -1.86 0.41 -2.47", "B -0.58 -1.80 -2.51", "B 1.93 -1.77 -2.89", "B -0.58 2.57 -2.88", "B -3.09 -1.78 -2.85", "B 3.19 0.40 -2.82", "B 1.94 2.58 -2.82", "N -3.10 1.13 -2.82", "N -0.58 -3.23 -2.84"]}}, "lone_adatom": {"binding_against_the_free_atom_eV": {"r²SCAN+rVV10": 0.83, "PBEsol": 1.12, "rev-vdW-DF2": 0.93}, "in_r²SCAN+rVV10": {"each_atom's_nearest_in_the_slab_ang": ["N 2.48, N 2.50, B 2.50, N 2.50, B 2.51, B 2.53"], "heights_over_the_clean_slab's_highest_atom_but_H_ang": [2.07], "largest_move_of_a_slab_atom_but_H_ang": 0.04, "bader_charge_e": 0.38, "atoms'_Hirshfeld_moments_muB": [3.2], "moment_of_the_cell_muB": 4.0, "highest_filled_and_lowest_empty_level_on_the_mesh_from_the_vacuum_eV": [-3.36, -1.95]}}, "free_atom's_unpaired_electrons": {"r²SCAN+rVV10": 4.0, "PBEsol": 4.0, "rev-vdW-DF2": 3.5, "HSE06+D3(BJ)": 2.0}, "bulk_metal_cohesive_energy_eV": {"r²SCAN+rVV10": 4.88, "PBEsol": 5.82, "rev-vdW-DF2": 5.38}, "clean_slab_in_r²SCAN+rVV10": {"band_edges_from_the_vacuum_on_a_3x3_mesh_through_Gamma_eV": [-6.04, -0.84]}, "other_runs": "Those of the lone adatom, the clean slab and the other references are in this pair's record of two atoms, and each smaller cluster's in its own.", "run_times": ["relaxations with a learned potential, and not DFT, 5 runs (55 atoms): 1 to 16 s each on one shared H100.", "search for a cluster's structures on the learned potential PET-MAD-S v1.6.0 (55 atoms): 333 s on 8 vCPUs (AMD EPYC).", "search for a cluster's structures on the learned potential PET-OMat-S v1.0.0 (55 atoms): 317 s on 8 vCPUs (AMD EPYC).", "r²SCAN+rVV10 points of a first look at a cluster, in the DFT code, 13 runs (55 atoms): 67 to 229 s each on 8 vCPUs (AMD EPYC, AMD EPYC 9755, Intel Xeon).", "r²SCAN+rVV10 points of a first look at a cluster (first steps chosen on PET-MAD-S v1.6.0, corrected to them), in the DFT code, 2 runs (55 atoms): 120 to 133 s each on 8 vCPUs (AMD EPYC).", "r²SCAN+rVV10 points of a first look at a cluster (first steps chosen on PET-OMat-S v1.0.0, corrected to them), in the DFT code, 3 runs (55 atoms): 81 to 324 s each on 8 vCPUs (AMD EPYC, Intel Xeon).", "r²SCAN+rVV10 points that relax a cluster (first steps chosen on PET-MAD-S v1.6.0, corrected to them), in the DFT code, 2 runs (55 atoms): 212 to 576 s each on 8 vCPUs (Intel Xeon).", "r²SCAN+rVV10 points that relax a cluster (first steps chosen on PET-OMat-S v1.0.0, corrected to them), in the DFT code, 3 runs (55 atoms): 58 to 1,038 s each on 8 vCPUs (AMD EPYC, Intel Xeon).", "r²SCAN+rVV10 points that relax a cluster, with the search for lower states (first steps chosen on PET-OMat-S v1.0.0, corrected to them), in the DFT code, 3 runs (55 atoms): 368 to 1,133 s each on 16 vCPUs (AMD EPYC, Intel Xeon, Intel Xeon Platinum 8488C).", "PBEsol points that relax a cluster, with the search for lower states (first steps chosen on PET-OMat-S v1.0.0, corrected to them), in the DFT code, 2 runs (55 atoms): 177 to 294 s each on 16 vCPUs (AMD EPYC).", "rev-vdW-DF2 points that relax a cluster, with the search for lower states (first steps chosen on PET-OMat-S v1.0.0, corrected to them), in the DFT code, 2 runs (55 atoms): 243 to 284 s each on 16 vCPUs (AMD EPYC, AMD EPYC 9755).", "r²SCAN+rVV10 single points of a cluster lifted off its slab, with the search for lower states, in the DFT code, 2 runs (5 atoms): 651 to 1,221 s each on 8 vCPUs (AMD EPYC, AMD EPYC 9755)."]}